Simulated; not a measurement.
{"series": "Selective deposition: MoO₂Cl₂ [dichlorodioxomolybdenum] on a layer of each inhibitor on bare Cu(110)", "what_changes": "the inhibitor", "about": "These values are gathered from the members' own records, and the series may have further members that aren't given here. A pair of members is compared in the methods that have both. The methods disagree on it if two put it in opposite orders, each by more than any stated margin, and it's otherwise too close to tell if one is within that margin. Signs are counted likewise. A percentage is null where the mean size is within the margin. Agreement between methods doesn't show that they're right.", "quantities": [{"quantity": "the whole precursor's adsorption energy on the full layer, in eV", "methods_and_checks": ["Plane-wave PAW DFT on slabs in the DFT code. Learned potentials proposed the structures, r²SCAN+rVV10 converged them, and any other method is a single point on those. Energies have no zero-point terms. Each member has the fastest of its searched reactions, by transition-state theory at 250 °C and 10 Pa, so the sort can change along the series. A product can fall back until its by-product leaves, or until a further step uses it up, which is assumed to take a second. An H atom that splits off an arriving molecule on a metal is assumed not to return. The layer is one packing in a small periodic cell, on an ideal slab, and a missing molecule repeats in every cell. A real layer has a range of gaps, and boundaries and dirt, and can spread aside to make room. A co-reactant can also change it, as by hydrolysing a silane's remaining ligands. So these numbers don't say whether a real film grows. No barrier in a layer has been checked against a measurement. Forty cases on layers were searched again, from another seed and with twice the effort. In r²SCAN+rVV10, 76 bound states moved by 0.06 eV on average (5% of the binding), and three were lower by 0.2 to 0.9 eV. 126 reactions' tops moved by 0.15 eV (13% of their mean distance from the gas's level): 12 were lower by 0.2 to 1.3 eV, and 14 higher by 0.2 to 1.0. So the fastest rate at 250 °C moved over a hundredfold on 17 of 75 faces. Both searches share their potentials and their rules for sites, and can miss the same path. These are calculated steps on ideal slabs, and no forecast of whether or where a film grows, even where the methods agree. A rule that we built on such steps called 22 of 50 published cases of selective deposition rightly (44%), where always saying “no selectivity” gets 25."], "members": [{"member": "BuSH [butanethiol]", "r²SCAN+rVV10": -0.45, "rev-vdW-DF2": -0.38, "optB88-vdW": -0.5}, {"member": "SiMe₃(NMe₂) [(dimethylamino)trimethylsilane]", "r²SCAN+rVV10": -1.8, "rev-vdW-DF2": -1.33, "optB88-vdW": -1.51}, {"member": "aniline", "note": "It binds more strongly beyond a barrier to its entry.", "r²SCAN+rVV10": -0.77, "rev-vdW-DF2": -0.59, "optB88-vdW": -0.79}], "agreement": {"margin": 0.1, "all methods": {"on_each_member's_sign": {"agree": 3, "disagree": 0}, "on_each_pair's_order": {"agree": 3, "disagree": 0}}, "rev-vdW-DF2 against r²SCAN+rVV10": {"on_each_member's_sign": {"agree": 3, "disagree": 0}, "on_each_pair's_order": {"agree": 3, "disagree": 0}, "mean_difference": 0.24, "mean_absolute_difference_as_percent_of_the_mean_size": 23.8, "mean_absolute_difference_in_changes_between_members_as_percent_of_their_mean_size": 29.6}, "optB88-vdW against r²SCAN+rVV10": {"on_each_member's_sign": {"agree": 3, "disagree": 0}, "on_each_pair's_order": {"agree": 3, "disagree": 0}, "mean_difference": 0.0733, "mean_absolute_difference_as_percent_of_the_mean_size": 11.9, "mean_absolute_difference_in_changes_between_members_as_percent_of_their_mean_size": 25.2}}}, {"quantity": "the energy of the fastest reaction's top on the full layer, from the reactants, in eV", "methods_and_checks": ["Plane-wave PAW DFT on slabs in the DFT code. Learned potentials proposed the structures, r²SCAN+rVV10 converged them, and any other method is a single point on those. Energies have no zero-point terms. Each member has the fastest of its searched reactions, by transition-state theory at 250 °C and 10 Pa, so the sort can change along the series. A product can fall back until its by-product leaves, or until a further step uses it up, which is assumed to take a second. An H atom that splits off an arriving molecule on a metal is assumed not to return. The layer is one packing in a small periodic cell, on an ideal slab, and a missing molecule repeats in every cell. A real layer has a range of gaps, and boundaries and dirt, and can spread aside to make room. A co-reactant can also change it, as by hydrolysing a silane's remaining ligands. So these numbers don't say whether a real film grows. No barrier in a layer has been checked against a measurement. Forty cases on layers were searched again, from another seed and with twice the effort. In r²SCAN+rVV10, 76 bound states moved by 0.06 eV on average (5% of the binding), and three were lower by 0.2 to 0.9 eV. 126 reactions' tops moved by 0.15 eV (13% of their mean distance from the gas's level): 12 were lower by 0.2 to 1.3 eV, and 14 higher by 0.2 to 1.0. So the fastest rate at 250 °C moved over a hundredfold on 17 of 75 faces. Both searches share their potentials and their rules for sites, and can miss the same path. These are calculated steps on ideal slabs, and no forecast of whether or where a film grows, even where the methods agree. A rule that we built on such steps called 22 of 50 published cases of selective deposition rightly (44%), where always saying “no selectivity” gets 25."], "members": [{"member": "BuSH [butanethiol]", "note": "MoO₂Cl₂ → MoO₂Cl* + Cl*. Its top is a constrained structure, and no saddle. Somewhere on its path inhibitors have moved across the face, with no barrier calculated for that.", "rev-vdW-DF2": 1.77, "optB88-vdW": 1.67}, {"member": "SiMe₃(NMe₂) [(dimethylamino)trimethylsilane]", "note": "MoO₂Cl₂ → MoO₂Cl* + Cl*. Its top is a constrained structure, and no saddle.", "r²SCAN+rVV10": -0.73, "rev-vdW-DF2": 0.16, "optB88-vdW": 0.05}, {"member": "aniline", "note": "[C₆H₆N]* + MoO₂Cl₂ → Cl* + [C₆H₆N]MoO₂Cl, where the inhibitor's group is in square brackets. Its top is a constrained structure, and no saddle.", "r²SCAN+rVV10": -0.39, "rev-vdW-DF2": -0.02, "optB88-vdW": -0.15}]}, {"quantity": "the whole precursor's adsorption energy on the layer with one molecule missing, in eV", "methods_and_checks": ["Plane-wave PAW DFT on slabs in the DFT code. Learned potentials proposed the structures, r²SCAN+rVV10 converged them, and any other method is a single point on those. Energies have no zero-point terms. Each member has the fastest of its searched reactions, by transition-state theory at 250 °C and 10 Pa, so the sort can change along the series. A product can fall back until its by-product leaves, or until a further step uses it up, which is assumed to take a second. An H atom that splits off an arriving molecule on a metal is assumed not to return. The layer is one packing in a small periodic cell, on an ideal slab, and a missing molecule repeats in every cell. A real layer has a range of gaps, and boundaries and dirt, and can spread aside to make room. A co-reactant can also change it, as by hydrolysing a silane's remaining ligands. So these numbers don't say whether a real film grows. No barrier in a layer has been checked against a measurement. Forty cases on layers were searched again, from another seed and with twice the effort. In r²SCAN+rVV10, 76 bound states moved by 0.06 eV on average (5% of the binding), and three were lower by 0.2 to 0.9 eV. 126 reactions' tops moved by 0.15 eV (13% of their mean distance from the gas's level): 12 were lower by 0.2 to 1.3 eV, and 14 higher by 0.2 to 1.0. So the fastest rate at 250 °C moved over a hundredfold on 17 of 75 faces. Both searches share their potentials and their rules for sites, and can miss the same path. These are calculated steps on ideal slabs, and no forecast of whether or where a film grows, even where the methods agree. A rule that we built on such steps called 22 of 50 published cases of selective deposition rightly (44%), where always saying “no selectivity” gets 25."], "members": [{"member": "SiMe₃(NMe₂) [(dimethylamino)trimethylsilane]", "r²SCAN+rVV10": -2.77, "rev-vdW-DF2": -1.97, "optB88-vdW": -2.01}, {"member": "aniline", "r²SCAN+rVV10": -2.87, "rev-vdW-DF2": -2.14, "optB88-vdW": -2.28}], "agreement": {"margin": 0.1, "all methods": {"on_each_member's_sign": {"agree": 2, "disagree": 0}, "on_each_pair's_order": {"agree": 0, "disagree": 0, "too_close_to_tell": 1}}, "rev-vdW-DF2 against r²SCAN+rVV10": {"on_each_member's_sign": {"agree": 2, "disagree": 0}, "on_each_pair's_order": {"agree": 0, "disagree": 0, "too_close_to_tell": 1}, "mean_difference": 0.765, "mean_absolute_difference_as_percent_of_the_mean_size": 27.1, "mean_absolute_difference_in_changes_between_members_as_percent_of_their_mean_size": 70.0}, "optB88-vdW against r²SCAN+rVV10": {"on_each_member's_sign": {"agree": 2, "disagree": 0}, "on_each_pair's_order": {"agree": 0, "disagree": 0, "too_close_to_tell": 1}, "mean_difference": 0.675, "mean_absolute_difference_as_percent_of_the_mean_size": 23.9, "mean_absolute_difference_in_changes_between_members_as_percent_of_their_mean_size": 170.0}}}]}